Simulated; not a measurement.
{"subject": "Diffusion of C along the coincidence interface of Mo(110) with Ta-terminated WC-type TaN(0001)", "series": ["Solutes and the host's own atoms diffusing along the coincidence interface of Mo(110) with Ta-terminated WC-type TaN(0001), in which the moving element changes", "Diffusion of C along interfaces of Mo (bcc), in which the liner or cap changes"], "method": "Plane-wave PAW r²SCAN, at a cutoff of 510 eV, with no spin–orbit coupling, zero-point energy, tunnelling or entropy. The periodic cell has 188 sites and one defect, 7.7 Å from its images. Its size is fixed, as are the atoms at its second interface, 13.5 Å away through the Mo and 11.1 Å on the other side. The perfect crystal's cell has 128 sites, and meshes that are about as dense. A learned potential proposed the defect's forms and the hops between them, some of several atoms at once, from 4.5 Å into the Mo, where heights are negative, to 1.0 Å beyond the interface. The guest wasn't tried on the sites of the TaN or inside that, where it may lie lower. An optimiser of ours then relaxed on r²SCAN's forces the forms that might be lowest, and the forms and saddles of the lowest routes, aiming at 0.03 eV/Å, on 3 k-points and with a Gaussian smearing of 0.25 eV. Those runs had no spin. Hops in which atoms pass from site to site in a ring round the cell were left out. Each relaxed hop was traced from end to end, in steps that move no atom by more than about 1 Å, so a short one may have no points but its ends and its top. No frequencies were calculated. Each energy is a single point on 23 k-points, with a search for lower electronic states, extrapolated from a smearing of 0.15 eV. There the program solves a few k-points and interpolates to the rest, and the search's trials take a coarser mesh. The other methods are such single points on r²SCAN's deciding structures, on 23 k-points, scaled to their own volume of Mo: PBEsol (480 eV, lengths × 0.9932) and RPBE (480 eV, lengths × 1.008). Lengths, charges and moments are r²SCAN's. A route is a chain of hops that carries C on without end, at least partly along the named direction, and its migration barrier is its highest point over that defect's lowest form. Each activation energy counts from the lowest state in its own cell, so where the interface binds the mover it can have a higher one than the crystal and still carry more. An activation energy adds the cost of forming that defect from the lowest state of C in the same cell, with the host's atoms taken from or given to the perfect crystal. C was made to travel only as an interstitial.", "known_errors": "In random cases without a gap, a second search, twice as hard and on another potential, changed the easiest direction's value by 0.03 eV on average (2% of the mean value), and by over 0.1 eV in 4 of 32, and the other direction's by 0.02 eV on average (1% of the mean value), and by over 0.1 eV in 3 of 32. In tests, mostly of metals' grain boundaries, a new search in a cell of about twice the area changed the easiest direction's value by 0.15 eV on average (8% of the mean value), and by over 0.1 eV in 7 of 12, and the other direction's by 0.13 eV on average (6% of the mean value), and by over 0.1 eV in 3 of 11. One ordered boundary or interface at 0 K isn't a real one, which is more disordered and has many routes.", "lab_check": "This sort missed its lab check, of activation energies along wires' interfaces. Differences between liners or caps were off by 0.39 eV, or 128% of their measured size. Real liners and caps are often amorphous, and ours are crystals.", "clean_interface": {"method": "r²SCAN", "surface_cells_of_wire_and_partner": [15, 14], "angle_between_their_shortest_lattice_vectors_deg": 0.4, "wire_strain_percent": 0, "partner_principal_strains_percent": [1.4, -0.7], "wire_thickness_A": 13.5, "partner_thickness_A": 11.0, "wire_atoms_in_a_full_layer": 15, "wire_atoms_added_at_the_interface": 0, "wires_outer_layers": [{"atoms": 15, "spacing_from_the_partners_first_layer_A": 2.37}], "pairs_across_the_interface": {"Mo-N": {"shortest_A": 3.87}, "Mo-Ta": {"shortest_A": 2.72, "within_3.89_A": {"pairs_per_nm2": 53.2, "mean_A": 3.09}}}, "work_of_separation_J_m2": 5.8, "work_of_parting_one_layer_within_the_wire_J_m2": 6.04, "found_by": "learned potentials' searches over translations and the number of the wire's atoms, with the lowest forms relaxed in r²SCAN. The orientation and termination were chosen, and the interface was kept sharp."}, "in_the_perfect_crystal": [{"defect": "C on a site", "searched": {"PET-MAD": {"starts": 5, "forms": 1}, "r²SCAN": {"forms": 1}}, "forms": [{"form": "A", "C": {"neighbours_A": {"Mo": [2.12, 2.12, 2.12, 2.12, 2.12]}, "next_atom_beyond_those_A": 3.42, "Voronoi_volume_A3": 13.0, "from_the_nearest_Mo_site_A": 1.31, "Bader_charge_e": -1.35}, "over_the_lowest_form_eV": {"r²SCAN": 0.0}}], "lowest_form_over_the_lowest_state_of_C_here_eV": {"r²SCAN": 1.39, "PBEsol": 1.29, "RPBE": 1.24}}, {"defect": "C as an interstitial", "searched": {"PET-MAD": {"starts": 18, "forms": 1, "paths": 9}, "r²SCAN": {"forms": 1, "paths": 1}}, "forms": [{"form": "A", "C": {"neighbours_A": {"Mo": [1.94, 1.94, 2.18, 2.18, 2.18, 2.18]}, "next_atom_beyond_those_A": 3.54, "Voronoi_volume_A3": 9.2, "Bader_charge_e": -1.55}, "over_the_lowest_form_eV": {"r²SCAN": 0.0}}], "lowest_form_over_the_lowest_state_of_C_here_eV": {"r²SCAN": 0.0, "PBEsol": 0.0, "RPBE": 0.0}, "main_hops": [{"hop": 1, "between_forms": ["A", "A"], "atoms_that_move_A": [["C", 1.58]], "C_at_the_top": {"neighbours_A": {"Mo": [1.98, 1.99, 1.99, 1.99]}, "next_atom_beyond_those_A": 2.82, "Voronoi_volume_A3": 10.2, "Bader_charge_e": -1.39}, "top_over_its_two_ends_eV": {"r²SCAN": [1.32, 1.32]}, "top_over_the_lowest_form_eV": {"r²SCAN": 1.32}}], "lowest_route_in_any_direction": {"hops_in_a_repeat": 2, "repeat_A": 3.15, "highest_hop": 1, "migration_barrier_eV": {"r²SCAN": 1.32, "PBEsol": 1.33, "RPBE": 1.24}}}], "at_the_interface": [{"defect": "C on a site", "searched": {"PET-MAD": {"starts": 46, "forms": 31}, "r²SCAN": {"forms": 4}}, "forms": [{"form": "A", "C": {"height_A": -0.18, "neighbours_A": {"Mo": [2.0, 2.11], "Ta": [2.07, 2.19, 2.3]}, "next_atom_beyond_those_A": 2.84, "Voronoi_volume_A3": 13.3, "from_the_nearest_Mo_site_A": 1.56, "Bader_charge_e": -1.55}, "over_the_lowest_form_eV": {"r²SCAN": 0.0}}], "lowest_form_over_the_lowest_state_of_C_here_eV": {"r²SCAN": 2.73, "PBEsol": 2.69, "RPBE": 2.49}}, {"defect": "C as an interstitial", "searched": {"PET-MAD": {"starts": 224, "forms": 84, "paths": 966}, "r²SCAN": {"forms": 26, "paths": 27, "further_tops_looked_at": 9}}, "forms": [{"form": "A", "C": {"height_A": -0.01, "neighbours_A": {"Mo": [2.05, 2.07, 2.17], "Ta": [2.11, 2.12, 2.22]}, "next_atom_beyond_those_A": 3.09, "Voronoi_volume_A3": 9.6, "Bader_charge_e": -1.86}, "over_the_lowest_form_eV": {"r²SCAN": 0.0}}, {"form": "B", "C": {"height_A": -0.01, "neighbours_A": {"Mo": [2.03, 2.09, 2.17], "Ta": [2.1, 2.13, 2.23]}, "next_atom_beyond_those_A": 3.09, "Voronoi_volume_A3": 9.6, "Bader_charge_e": -1.86}, "over_the_lowest_form_eV": {"r²SCAN": 0.04}}, {"form": "C", "C": {"height_A": -0.01, "neighbours_A": {"Mo": [2.04, 2.07, 2.18], "Ta": [2.09, 2.15, 2.22]}, "next_atom_beyond_those_A": 3.09, "Voronoi_volume_A3": 9.7, "Bader_charge_e": -1.86}, "over_the_lowest_form_eV": {"r²SCAN": 0.08}}, {"form": "D", "C": {"height_A": -0.02, "neighbours_A": {"Mo": [2.01, 2.11, 2.16], "Ta": [2.08, 2.15, 2.23]}, "next_atom_beyond_those_A": 3.1, "Voronoi_volume_A3": 9.6, "Bader_charge_e": -1.86}, "over_the_lowest_form_eV": {"r²SCAN": 0.19}}, {"form": "E", "C": {"height_A": -0.07, "neighbours_A": {"Mo": [2.03, 2.06, 2.22], "Ta": [2.07, 2.14, 2.25]}, "next_atom_beyond_those_A": 2.77, "Voronoi_volume_A3": 9.6, "Bader_charge_e": -1.76}, "over_the_lowest_form_eV": {"r²SCAN": 0.34}}, {"form": "F", "C": {"height_A": -0.08, "neighbours_A": {"Mo": [1.99, 2.11, 2.18], "Ta": [2.06, 2.14, 2.25]}, "next_atom_beyond_those_A": 2.78, "Voronoi_volume_A3": 9.5, "Bader_charge_e": -1.75}, "over_the_lowest_form_eV": {"r²SCAN": 0.58}}, {"form": "G", "C": {"height_A": -0.02, "neighbours_A": {"Mo": [1.97, 2.14, 2.16], "Ta": [2.04, 2.19, 2.23]}, "next_atom_beyond_those_A": 3.12, "Voronoi_volume_A3": 9.6, "Bader_charge_e": -1.86}, "over_the_lowest_form_eV": {"r²SCAN": 0.74}}, {"form": "H", "C": {"height_A": -0.07, "neighbours_A": {"Mo": [1.95, 2.15, 2.18], "Ta": [2.01, 2.2, 2.26]}, "next_atom_beyond_those_A": 2.79, "Voronoi_volume_A3": 9.5, "Bader_charge_e": -1.74}, "over_the_lowest_form_eV": {"r²SCAN": 1.07}}, {"form": "I", "C": {"height_A": -0.03, "neighbours_A": {"Mo": [1.93, 2.17, 2.19], "Ta": [2.01, 2.23, 2.24]}, "next_atom_beyond_those_A": 3.11, "Voronoi_volume_A3": 9.6, "Bader_charge_e": -1.84}, "over_the_lowest_form_eV": {"r²SCAN": 1.35}}, {"form": "J", "C": {"height_A": -0.07, "neighbours_A": {"Mo": [1.92, 2.19, 2.19], "Ta": [1.98, 2.25, 2.27]}, "next_atom_beyond_those_A": 2.81, "Voronoi_volume_A3": 9.6, "Bader_charge_e": -1.73}, "over_the_lowest_form_eV": {"r²SCAN": 1.6}}, {"form": "K", "C": {"height_A": -0.07, "neighbours_A": {"Mo": [1.89, 2.21, 2.25], "Ta": [1.97, 2.28, 2.31]}, "next_atom_beyond_those_A": 2.83, "Voronoi_volume_A3": 9.9, "Bader_charge_e": -1.71}, "over_the_lowest_form_eV": {"r²SCAN": 2.24}}], "lowest_form_over_the_lowest_state_of_C_here_eV": {"r²SCAN": 0.0, "PBEsol": 0.0, "RPBE": 0.0}, "main_hops": [{"hop": 1, "between_forms": ["H", "I"], "atoms_that_move_A": [["C", 1.46]], "C_at_the_top": {"height_A": -0.09, "neighbours_A": {"Mo": [1.96, 2.02], "Ta": [2.05, 2.08]}, "next_atom_beyond_those_A": 2.72, "Voronoi_volume_A3": 10.5, "Bader_charge_e": -1.65}, "top_over_its_two_ends_eV": {"r²SCAN": [1.69, 1.41]}, "top_over_the_lowest_form_eV": {"r²SCAN": 2.76}}, {"hop": 2, "between_forms": ["E", "F"], "atoms_that_move_A": [["C", 2.89]], "C_at_the_top": {"height_A": -0.08, "neighbours_A": {"Mo": [1.92, 2.11], "Ta": [1.99, 2.13]}, "next_atom_beyond_those_A": 2.65, "Voronoi_volume_A3": 11.0, "Bader_charge_e": -1.64}, "top_over_its_two_ends_eV": {"r²SCAN": [2.46, 2.22]}, "top_over_the_lowest_form_eV": {"r²SCAN": 2.8}}, {"hop": 3, "between_forms": ["G", "J"], "atoms_that_move_A": [["C", 1.46]], "C_at_the_top": {"height_A": -0.1, "neighbours_A": {"Mo": [1.97, 2.01], "Ta": [2.01, 2.11]}, "next_atom_beyond_those_A": 2.74, "Voronoi_volume_A3": 10.5, "Bader_charge_e": -1.64}, "top_over_its_two_ends_eV": {"r²SCAN": [2.07, 1.21]}, "top_over_the_lowest_form_eV": {"r²SCAN": 2.81}}, {"hop": 4, "between_forms": ["D", "K"], "atoms_that_move_A": [["C", 1.48]], "C_at_the_top": {"height_A": -0.01, "neighbours_A": {"Mo": [1.9, 2.23], "Ta": [2.01, 2.13, 2.33]}, "next_atom_beyond_those_A": 2.77, "Voronoi_volume_A3": 10.7, "Bader_charge_e": -1.61}, "top_over_its_two_ends_eV": {"r²SCAN": [2.75, 0.7]}, "top_over_the_lowest_form_eV": {"r²SCAN": 2.93}}], "lowest_route_along_[-111]": {"hops_in_a_repeat": 11, "repeat_A": {"[-111]": 13.64, "[1-12]": 7.72}, "highest_hop": 4, "migration_barrier_eV": {"r²SCAN": 2.93, "PBEsol": 2.93, "RPBE": 2.77}}, "lowest_route_along_[1-12]": {"hops_in_a_repeat": 11, "repeat_A": {"[-111]": 13.64, "[1-12]": 7.72}, "highest_hop": 4, "migration_barrier_eV": {"r²SCAN": 2.93, "PBEsol": 2.93, "RPBE": 2.77}}}], "result": {"in the perfect crystal": {"carried_in_r²SCAN_by": "C as an interstitial", "activation_energy_eV": {"r²SCAN": 1.32, "PBEsol": 1.33, "RPBE": 1.24}}, "along [-111]": {"carried_in_r²SCAN_by": "C as an interstitial", "activation_energy_eV": {"r²SCAN": 2.93, "PBEsol": 2.93, "RPBE": 2.77}}, "along [1-12]": {"carried_in_r²SCAN_by": "C as an interstitial", "activation_energy_eV": {"r²SCAN": 2.93, "PBEsol": 2.93, "RPBE": 2.77}}, "segregation_energy_eV_negative_if_bound": {"r²SCAN": -2.22, "PBEsol": -2.12, "RPBE": -1.99}, "easiest_top_over_the_lowest_state_in_the_perfect_crystal_eV": {"r²SCAN": 0.72, "PBEsol": 0.81, "RPBE": 0.77}, "easiest_direction_less_the_perfect_crystal_eV": {"r²SCAN": 1.61, "PBEsol": 1.6, "RPBE": 1.53}, "agreement": "The methods agree on the sign. In r²SCAN, PBEsol and RPBE the activation energy is higher along the interface. They span 0.08 eV, or 5% of the largest.", "with_the_segregation_energy_counted": {"about": "That difference plus the segregation energy is the change in the activation energy of the flux of C, while it's dilute and in equilibrium with the perfect crystal. A strongly bound one soon fills its sites, and then gains less.", "easiest_direction_less_the_perfect_crystal_eV": {"r²SCAN": -0.6, "PBEsol": -0.53, "RPBE": -0.47}, "agreement": "The methods agree on the sign. In r²SCAN, PBEsol and RPBE that flux has a lower activation energy along the interface. They span 0.13 eV, or 22% of the largest."}, "log10_rates": {"about": "The common logarithm of (kT/h) exp(−E/kT), per second, with that activation energy as E. The prefactor is assumed, and entropies and correlation are left out, so it may be off by a few powers of ten.", "at_100_C": {"easiest direction": {"r²SCAN": -26.7, "PBEsol": -26.7, "RPBE": -24.5, "spread": 2.2}, "perfect crystal": {"r²SCAN": -4.9, "PBEsol": -5.1, "RPBE": -3.9, "spread": 1.2}}, "at_400_C": {"easiest direction": {"r²SCAN": -8.8, "PBEsol": -8.8, "RPBE": -7.6, "spread": 1.2}, "perfect crystal": {"r²SCAN": 3.3, "PBEsol": 3.2, "RPBE": 3.9, "spread": 0.7}}}}, "structures": {"of": "C as an interstitial, at the interface, relaxed in r²SCAN", "cell_A": [[0.0, 7.7175, 0.0], [-13.6428, 0.0, 0.0], [-0.8689, -1.413, 24.5561]], "interface_at_z_A": 12.28, "symbols": "Mo Mo Mo Mo Mo Mo Mo Mo Mo Mo Mo Mo Mo Mo Mo N N N N N N N N N N N N N N Ta Ta Ta Ta Ta Ta Ta Ta Ta Ta Ta Ta Ta Ta Mo Mo Mo Mo Mo Mo Mo Mo Mo Mo Mo Mo Mo Mo Mo Mo Mo Mo Mo Mo Mo Mo Mo Mo Mo Mo Mo Mo Mo Mo Mo Mo Mo Mo Mo Mo Mo Mo Mo Mo Mo Mo Mo Mo Mo Mo Mo Mo Mo Mo Mo Mo Mo Mo Mo Mo Mo Mo Mo Mo Mo Mo Mo Mo Mo Mo Mo Mo Mo Mo Mo Mo Mo Mo Mo Ta Ta Ta Ta Ta Ta Ta Ta Ta Ta Ta Ta Ta Ta N N N N N N N N N N N N N N Ta Ta Ta Ta Ta Ta Ta Ta Ta Ta Ta Ta Ta Ta N N N N N N N N N N N N N N Ta Ta Ta Ta Ta Ta Ta Ta Ta Ta Ta Ta Ta Ta C", "lowest_form_A": [[1.03, -1.68, 24.53], [0.11, -6.86, 24.51], [-0.8, -4.3, 24.51], [3.75, -1.59, 24.49], [2.85, -6.74, 24.52], [1.95, -4.21, 24.54], [6.5, -1.71, 24.45], [5.58, -6.8, 24.46], [4.66, -4.19, 24.46], [9.23, -1.82, 24.5], [8.32, -6.94, 24.47], [7.41, -4.33, 24.46], [11.92, -1.76, 24.55], [11.88, -5.52, 0.0], [10.12, -4.39, 24.54], [12.66, -4.96, 20.65], [9.75, -4.38, 20.65], [6.84, -3.89, 20.66], [3.92, -3.42, 20.68], [0.98, -2.83, 20.67], [11.69, -2.18, 20.65], [8.79, -1.64, 20.65], [5.87, -8.88, 20.66], [2.94, -8.38, 20.68], [0.0, -7.75, 20.65], [10.72, -7.13, 20.65], [7.82, -6.62, 20.65], [4.9, -6.15, 20.67], [1.96, -5.61, 20.68], [12.35, -6.58, 22.11], [9.42, -5.96, 22.14], [6.52, -5.57, 22.13], [3.61, -5.16, 22.14], [0.66, -4.51, 22.12], [11.37, -3.78, 22.12], [8.45, -3.24, 22.14], [5.56, -2.87, 22.14], [2.63, -2.4, 22.14], [-0.32, -1.69, 22.12], [10.4, -8.71, 22.13], [7.48, -8.26, 22.13], [4.59, -7.88, 22.14], [1.64, -7.33, 22.13], [0.98, -1.58, 2.21], [0.07, -6.74, 2.21], [12.81, -4.18, 2.2], [3.72, -1.56, 2.17], [2.8, -6.71, 2.18], [1.89, -4.15, 2.2], [6.44, -1.58, 2.13], [5.54, -6.71, 2.14], [4.63, -4.14, 2.15], [9.16, -1.61, 2.15], [8.25, -6.74, 2.13], [7.35, -4.16, 2.13], [11.9, -1.61, 2.19], [10.98, -6.76, 2.18], [10.07, -4.18, 2.17], [0.06, -2.88, 4.41], [12.79, -0.31, 4.4], [11.88, -5.46, 4.4], [2.8, -2.88, 4.4], [1.89, -0.31, 4.4], [0.98, -5.45, 4.4], [5.52, -2.87, 4.38], [4.62, -0.3, 4.39], [3.71, -5.44, 4.39], [8.24, -2.88, 4.38], [7.33, -0.31, 4.37], [6.43, -5.45, 4.38], [10.97, -2.89, 4.39], [10.06, -0.32, 4.39], [9.15, -5.46, 4.38], [12.79, -4.18, 6.62], [11.88, -1.61, 6.62], [10.97, -6.75, 6.61], [1.89, -4.17, 6.63], [0.98, -1.6, 6.63], [0.06, -6.75, 6.62], [4.61, -4.17, 6.64], [3.7, -1.59, 6.63], [2.79, -6.74, 6.63], [7.32, -4.18, 6.62], [6.42, -1.6, 6.63], [5.51, -6.74, 6.63], [10.06, -4.19, 6.61], [9.14, -1.61, 6.62], [8.23, -6.75, 6.62], [11.88, -5.49, 8.83], [10.96, -2.92, 8.82], [10.06, -8.06, 8.83], [0.97, -5.46, 8.84], [0.05, -2.89, 8.83], [12.8, -8.05, 8.82], [3.7, -5.44, 8.87], [2.8, -2.87, 8.86], [1.88, -8.02, 8.85], [6.41, -5.46, 8.87], [5.51, -2.88, 8.88], [4.61, -8.02, 8.87], [9.13, -5.51, 8.82], [8.23, -2.93, 8.84], [7.3, -8.04, 8.85], [10.96, -6.86, 11.03], [10.06, -4.28, 11.03], [9.02, -1.61, 10.97], [0.05, -6.8, 11.08], [12.84, -4.27, 11.08], [11.83, -1.74, 11.1], [2.8, -6.64, 11.08], [1.9, -4.1, 11.05], [0.99, -1.58, 11.04], [5.52, -6.72, 11.12], [4.61, -4.11, 11.12], [3.7, -1.5, 11.1], [8.25, -6.8, 11.08], [7.34, -4.24, 11.1], [6.41, -1.61, 11.11], [12.36, -6.61, 13.49], [9.41, -5.93, 13.45], [6.5, -5.52, 13.45], [3.61, -5.14, 13.45], [0.68, -4.55, 13.48], [11.46, -3.84, 13.51], [8.43, -3.21, 13.44], [5.54, -2.83, 13.45], [2.64, -2.4, 13.45], [-0.28, -1.7, 13.47], [10.38, -0.91, 13.49], [7.46, -8.21, 13.45], [4.58, -7.84, 13.45], [1.66, -7.34, 13.47], [12.7, -4.98, 14.97], [9.76, -4.37, 14.95], [6.85, -3.87, 14.93], [3.92, -3.4, 14.92], [1.0, -2.84, 14.92], [11.7, -2.19, 14.95], [8.78, -1.61, 14.93], [5.87, -1.14, 14.93], [2.95, -8.38, 14.92], [0.01, -7.76, 14.94], [10.74, -7.12, 14.97], [7.81, -6.59, 14.94], [4.9, -6.14, 14.93], [1.98, -5.62, 14.92], [12.36, -6.63, 16.37], [9.43, -6.05, 16.36], [6.51, -5.54, 16.35], [3.59, -5.03, 16.35], [0.67, -4.46, 16.36], [11.39, -3.86, 16.37], [8.46, -3.3, 16.35], [5.54, -2.8, 16.35], [2.62, -2.28, 16.35], [-0.31, -1.69, 16.36], [10.41, -1.1, 16.36], [7.48, -8.28, 16.35], [4.57, -7.78, 16.35], [1.64, -7.24, 16.36], [12.69, -4.98, 17.8], [9.76, -4.4, 17.8], [6.84, -3.89, 17.8], [3.92, -3.37, 17.8], [0.99, -2.81, 17.8], [11.71, -2.21, 17.8], [8.78, -1.66, 17.79], [5.86, -1.15, 17.8], [2.94, -8.34, 17.8], [0.02, -7.76, 17.8], [10.73, -7.16, 17.8], [7.81, -6.63, 17.8], [4.89, -6.12, 17.8], [1.97, -5.58, 17.8], [12.35, -6.63, 19.24], [9.43, -6.06, 19.24], [6.51, -5.55, 19.24], [3.59, -5.04, 19.25], [0.66, -4.46, 19.24], [11.38, -3.86, 19.24], [8.46, -3.31, 19.24], [5.54, -2.81, 19.24], [2.61, -2.28, 19.24], [-0.31, -1.69, 19.24], [10.4, -8.82, 19.24], [7.48, -8.29, 19.24], [4.56, -7.79, 19.24], [1.64, -7.23, 19.24], [10.23, -2.63, 12.27]], "top_of_the_easiest_route_A": [[1.03, -1.68, 24.53], [0.11, -6.86, 24.51], [-0.8, -4.3, 24.51], [3.75, -1.59, 24.49], [2.85, -6.74, 24.52], [1.95, -4.21, 24.54], [6.5, -1.71, 24.45], [5.58, -6.8, 24.46], [4.66, -4.19, 24.46], [9.23, -1.82, 24.5], [8.32, -6.94, 24.47], [7.41, -4.33, 24.46], [11.92, -1.76, 24.55], [11.88, -5.52, 0.0], [10.12, -4.39, 24.54], [12.66, -4.96, 20.65], [9.75, -4.38, 20.65], [6.84, -3.89, 20.66], [3.92, -3.42, 20.68], [0.98, -2.83, 20.67], [11.69, -2.18, 20.65], [8.79, -1.64, 20.65], [5.87, -8.88, 20.66], [2.94, -8.38, 20.68], [0.0, -7.75, 20.65], [10.72, -7.13, 20.65], [7.82, -6.62, 20.65], [4.9, -6.15, 20.67], [1.96, -5.61, 20.68], [12.35, -6.58, 22.11], [9.42, -5.96, 22.14], [6.52, -5.57, 22.13], [3.61, -5.16, 22.14], [0.66, -4.51, 22.12], [11.37, -3.78, 22.12], [8.45, -3.24, 22.14], [5.56, -2.87, 22.14], [2.63, -2.4, 22.14], [-0.32, -1.69, 22.12], [10.4, -8.71, 22.13], [7.48, -8.26, 22.13], [4.59, -7.88, 22.14], [1.64, -7.33, 22.13], [1.0, -1.57, 2.2], [0.1, -6.73, 2.2], [12.83, -4.17, 2.19], [3.74, -1.55, 2.16], [2.82, -6.7, 2.17], [1.91, -4.13, 2.19], [6.46, -1.56, 2.13], [5.55, -6.7, 2.14], [4.65, -4.13, 2.15], [9.17, -1.59, 2.14], [8.26, -6.73, 2.13], [7.36, -4.15, 2.12], [11.91, -1.6, 2.18], [11.0, -6.75, 2.17], [10.08, -4.17, 2.16], [0.11, -2.86, 4.38], [12.83, -0.29, 4.38], [11.92, -5.44, 4.38], [2.85, -2.85, 4.39], [1.94, -0.28, 4.39], [1.03, -5.43, 4.38], [5.55, -2.85, 4.38], [4.65, -0.28, 4.39], [3.75, -5.42, 4.39], [8.27, -2.86, 4.36], [7.36, -0.28, 4.37], [6.46, -5.43, 4.37], [11.0, -2.87, 4.37], [10.09, -0.3, 4.36], [9.17, -5.44, 4.36], [12.86, -4.14, 6.58], [11.94, -1.56, 6.58], [11.02, -6.72, 6.57], [1.95, -4.14, 6.62], [1.04, -1.57, 6.61], [0.14, -6.72, 6.59], [4.66, -4.13, 6.64], [3.76, -1.56, 6.64], [2.85, -6.7, 6.63], [7.37, -4.14, 6.62], [6.47, -1.56, 6.63], [5.56, -6.71, 6.64], [10.1, -4.15, 6.57], [9.18, -1.57, 6.58], [8.27, -6.73, 6.6], [11.99, -5.47, 8.72], [11.07, -2.82, 8.69], [10.12, -8.02, 8.81], [1.04, -5.4, 8.82], [0.13, -2.84, 8.79], [12.86, -7.99, 8.77], [3.77, -5.4, 8.88], [2.86, -2.83, 8.87], [1.95, -7.97, 8.85], [6.47, -5.43, 8.88], [5.57, -2.84, 8.89], [4.67, -7.98, 8.89], [9.18, -5.48, 8.74], [8.3, -2.87, 8.82], [7.38, -8.01, 8.88], [11.04, -6.82, 11.0], [10.3, -4.22, 10.66], [9.21, -1.65, 11.04], [0.11, -6.7, 11.04], [12.88, -4.15, 11.04], [11.91, -1.6, 11.04], [2.83, -6.6, 11.09], [1.93, -4.04, 11.06], [1.02, -1.5, 11.03], [5.58, -6.68, 11.13], [4.64, -4.08, 11.13], [3.74, -1.46, 11.12], [8.36, -6.8, 11.1], [7.41, -4.17, 11.1], [6.5, -1.59, 11.13], [12.34, -6.65, 13.47], [9.4, -6.02, 13.57], [6.48, -5.52, 13.49], [3.6, -5.14, 13.45], [0.63, -4.56, 13.46], [11.25, -3.82, 13.42], [8.33, -3.18, 13.59], [5.52, -2.81, 13.47], [2.63, -2.4, 13.45], [-0.34, -1.76, 13.46], [10.36, -1.01, 13.47], [7.46, -8.2, 13.48], [4.58, -7.83, 13.46], [1.65, -7.36, 13.45], [12.64, -4.99, 14.92], [9.72, -4.39, 15.0], [6.8, -3.88, 14.99], [3.9, -3.4, 14.93], [0.97, -2.85, 14.9], [11.67, -2.22, 14.92], [8.77, -1.6, 14.99], [5.85, -1.14, 14.95], [2.93, -8.38, 14.91], [-0.01, -7.78, 14.92], [10.71, -7.15, 14.97], [7.79, -6.61, 14.98], [4.88, -6.13, 14.94], [1.96, -5.62, 14.9], [12.34, -6.64, 16.35], [9.42, -6.07, 16.39], [6.49, -5.54, 16.38], [3.57, -5.04, 16.35], [0.64, -4.47, 16.34], [11.36, -3.88, 16.35], [8.44, -3.31, 16.4], [5.51, -2.8, 16.37], [2.59, -2.28, 16.35], [-0.33, -1.7, 16.34], [10.39, -1.11, 16.36], [7.46, -8.28, 16.38], [4.54, -7.78, 16.36], [1.62, -7.24, 16.34], [12.67, -4.99, 17.79], [9.75, -4.41, 17.82], [6.82, -3.89, 17.82], [3.9, -3.38, 17.8], [0.98, -2.81, 17.79], [11.7, -2.22, 17.79], [8.77, -1.66, 17.82], [5.85, -1.15, 17.81], [2.92, -8.34, 17.8], [0.0, -7.76, 17.79], [10.73, -7.18, 17.8], [7.8, -6.63, 17.82], [4.87, -6.12, 17.81], [1.95, -5.58, 17.79], [12.35, -6.63, 19.23], [9.43, -6.06, 19.25], [6.5, -5.55, 19.25], [3.58, -5.04, 19.25], [0.66, -4.46, 19.24], [11.37, -3.86, 19.24], [8.45, -3.31, 19.25], [5.52, -2.81, 19.25], [2.6, -2.28, 19.24], [-0.32, -1.69, 19.23], [10.4, -8.82, 19.24], [7.48, -8.29, 19.25], [4.55, -7.79, 19.25], [1.63, -7.24, 19.24], [9.3, -4.35, 12.26]]}, "run_times": ["search for forms and paths on the learned potential PET-MAD, 15 runs (128 to 189 atoms): 1 to 2,256 s each on 8 vCPUs (AMD EPYC, AMD EPYC 9755, Intel Xeon).", "search for forms and paths on the learned potential PET-MAD, 2 runs (188 to 189 atoms): 18 to 11,855 s each on 16 vCPUs (AMD EPYC, AMD EPYC 9755).", "r²SCAN relaxations of forms, paths and saddles in the DFT code, 67 runs (188 to 189 atoms): 233 to 4,568 s each on 16 vCPUs (AMD EPYC, AMD EPYC 9755, Intel Xeon, Intel Xeon 6975P-C, Intel Xeon Platinum 8375C).", "force constants on the learned potential PET-MAD, from which DFT's optimiser starts (188 atoms): 78 s on 8 vCPUs (AMD EPYC 9755).", "r²SCAN relaxations of forms, paths and saddles in the DFT code (188 atoms): 21 s on one H100.", "r²SCAN single point, with a search for lower electronic states, in the DFT code, 19 runs (128 to 189 atoms): 37 to 65 s each on one H100.", "PBEsol stresses of the perfect crystal, for its lattice, in the DFT code (1 atoms): 5 s on 16 vCPUs (AMD EPYC).", "PBEsol single point, with a search for lower electronic states, in the DFT code, 7 runs (128 to 189 atoms): 28 to 42 s each on one H100.", "RPBE stresses of the perfect crystal, for its lattice, in the DFT code (1 atoms): 4 s on 16 vCPUs (AMD EPYC).", "RPBE single point, with a search for lower electronic states, in the DFT code, 7 runs (128 to 189 atoms): 18 to 39 s each on one H100.", "r²SCAN single point, with a search for lower electronic states, in the DFT code (188 atoms): 62 s on one H200.", "PBEsol single point, with a search for lower electronic states, in the DFT code (188 atoms): 27 s on one H200.", "RPBE single point, with a search for lower electronic states, in the DFT code (188 atoms): 40 s on one H200.", "r²SCAN relaxations of forms, paths and saddles in the DFT code, 3 runs (128 to 129 atoms): 599 to 1,264 s each on 8 vCPUs (Intel Xeon).", "r²SCAN single point, with a search for lower electronic states, in the DFT code (128 atoms): 387 s on 16 vCPUs (AMD EPYC).", "PBEsol single point, with a search for lower electronic states, in the DFT code (128 atoms): 217 s on 16 vCPUs (AMD EPYC).", "RPBE single point, with a search for lower electronic states, in the DFT code (128 atoms): 160 s on 16 vCPUs (AMD EPYC)."]}